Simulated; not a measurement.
{"formula": "K2Sr3Si3O10", "space_group": "C2/c", "property": "Bader charges", "method": {"name": "r²SCAN, with Bader's analysis of the density", "program": "our DFT code", "known_error": "In our tests on over 100 crystals, our DFT code's and VASP's mean charges of an element differed by 0.01 e in the median, and by about 0.3 e at most, in perchlorates, where our DFT code's match a calculation with all the electrons."}, "notes": ["Sites are numbered by element in the order of the structure's list, and are given only where an element's atoms differ by 0.05 e or more.", "A Bader charge is not an oxidation state: in a salt it's usually smaller, and in an alloy it also counts how the atoms share the space.", "Our own script averages the atoms' charges, and gives any maximum of the density on a bond between two like atoms of a non-metal or metalloid to those atoms.", "The remaining notes are on the crystal's structure and ground state.", "The gap in r²SCAN is typically 20 to 30% too narrow, by our tests."], "structure": {"cell": {"a": 10.676, "b": 10.92, "c": 10.098, "beta": 117.83}, "sites": [["K", "8f", 0.1553, 0.1278, 0.0209], ["Sr", "4e", 0, 0.1218, 0.25], ["Sr", "8f", 0.1096, 0.3825, 0.4837], ["Si", "4e", 0, 0.6695, 0.25], ["Si", "8f", 0.2146, 0.1361, 0.7102], ["O", "8f", 0.0586, 0.4049, 0.9035], ["O", "8f", 0.1268, 0.3109, 0.2324], ["O", "8f", 0.1285, 0.2391, 0.761], ["O", "8f", 0.1379, 0.1367, 0.5264], ["O", "8f", 0.2007, 0.0055, 0.7772]], "relaxed_in": "r²SCAN", "starting_structure": "a guess, made by putting other elements into another crystal's structure, and relaxing or resizing it with learned potentials"}, "values": {"mean_charges_e": {"K": 0.84, "Sr": 1.64, "Si": 3.3, "O": -1.65}, "charges_of_unlike_sites_e": {"O1": -1.63, "O2": -1.63, "O3": -1.72, "O4": -1.64, "O5": -1.64}, "mean_basin_volumes_Å3": {"K": 18.0, "Sr": 16.8, "Si": 2.8, "O": 16.6}}, "ground_state": {"method": "r²SCAN", "program": "our DFT code", "energy_above_hull_meV_per_atom": 0, "magnetic_order": "none"}, "run_times": {"this_property": ["Our DFT code, r²SCAN single point with Bader charges (36 atoms, 96 k-points): 47 s on 16 vCPUs (Intel Xeon)."]}}